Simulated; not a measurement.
{"series": "Defects between the sites in 4H-SiC, at the charge -2", "what_changes": "the guest", "about": "These values are gathered from the members' own records, and the series may have further members that aren't given here. A pair of members is compared in the methods that have both. The methods disagree on it if two put it in opposite orders, each by more than any stated margin, and it's otherwise too close to tell if one is within that margin. Signs are counted likewise. A percentage is null where the mean size is within the margin. Agreement between methods doesn't show that they're right.", "quantities": [{"quantity": "the relaxation volume with the Fermi level tied to the valence band's edge, in Å³", "methods_and_checks": ["Plane-wave PAW DFT, from supercells' stresses, with each method on its own lattice. Against measurements, and as a share of their mean size, HSE06 missed the volumes of 12 dopants in Si, Ge, GaAs and diamond by 20% on average, the pressure shifts of 16 levels in Si, Ge, GaAs and InP by 19%, and the traceless dipoles of 6 defects in Si and diamond by 26%, with every clear sign right. Most of those levels' shifts are largely the band's own. No other host was checked, and so no oxide or nitride."], "members": [{"member": "an interstitial O", "HSE06": 10.1, "DD-r²SCAN": 10.2, "r²SCAN": 10.3}, {"member": "an interstitial Si", "HSE06": 21.2, "DD-r²SCAN": 21.3, "r²SCAN": 21.4}], "agreement": {"margin": 0.7, "all methods": {"on_each_member's_sign": {"agree": 2, "disagree": 0}, "on_each_pair's_order": {"agree": 1, "disagree": 0}}, "DD-r²SCAN against HSE06": {"on_each_member's_sign": {"agree": 2, "disagree": 0}, "on_each_pair's_order": {"agree": 1, "disagree": 0}, "mean_difference": 0.1, "mean_absolute_difference_as_percent_of_the_mean_size": 0.6, "mean_absolute_difference_in_changes_between_members_as_percent_of_their_mean_size": 0.0}, "r²SCAN against HSE06": {"on_each_member's_sign": {"agree": 2, "disagree": 0}, "on_each_pair's_order": {"agree": 1, "disagree": 0}, "mean_difference": 0.2, "mean_absolute_difference_as_percent_of_the_mean_size": 1.3, "mean_absolute_difference_in_changes_between_members_as_percent_of_their_mean_size": 0.0}}}]}